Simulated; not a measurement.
{"formula": "La2RhGa10", "space_group": "I4/mmm", "property": "Bader charges", "method": {"name": "r²SCAN, with Bader's analysis of the density", "program": "our DFT code", "known_error": "In our tests on over 100 crystals, our DFT code's and VASP's mean charges of an element differed by 0.01 e in the median, and by about 0.3 e at most, in perchlorates, where our DFT code's match a calculation with all the electrons."}, "notes": ["Sites are numbered by element in the order of the structure's list, and are given only where an element's atoms differ by 0.05 e or more.", "A Bader charge is not an oxidation state: in a salt it's usually smaller, and in an alloy it also counts how the atoms share the space.", "Our own script averages the atoms' charges, and gives any maximum of the density on a bond between two like atoms of a non-metal or metalloid to those atoms.", "Electrons between the atoms, as in an electride, count as an atom's unless the density has a maximum there."], "structure": {"cell": {"a": 4.357, "c": 26.539}, "sites": [["La", "4e", 0, 0, 0.1432], ["Rh", "2a", 0, 0, 0], ["Ga", "4d", 0, 0.5, 0.25], ["Ga", "4e", 0, 0, 0.3028], ["Ga", "4e", 0, 0, 0.3948], ["Ga", "8g", 0, 0.5, 0.0495]], "relaxed_in": "r²SCAN", "starting_structure": "a guess, made by putting other elements into another crystal's structure, and relaxing or resizing it with learned potentials"}, "values": {"mean_charges_e": {"La": 1.45, "Rh": -1.06, "Ga": -0.19}, "charges_of_unlike_sites_e": {"Ga1": -0.2, "Ga2": -0.43, "Ga3": -0.57, "Ga4": 0.14}, "mean_basin_volumes_Å3": {"La": 23.1, "Rh": 20.1, "Ga": 18.6}}, "ground_state": {"method": "r²SCAN", "program": "our DFT code", "energy_above_hull_meV_per_atom": 0, "magnetic_order": "none"}, "run_times": {"this_property": ["Our DFT code, r²SCAN single point with Bader charges (13 atoms, 400 k-points): 49 s on 4 vCPUs (AMD EPYC)."]}}